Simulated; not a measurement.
{"formula": "Mg6CrN5", "space_group": "P6_3/mcm", "property": "lattice thermal conductivity", "of": {"temperature_K": 300}, "method": {"name": "harmonic phonons by finite displacements in r²SCAN", "program": "Our DFT code for the forces and phonopy 4.13 for the interpolation, with our own scripts for the force constants and sums", "known_error": "In our tests of r²SCAN, 11 of 136 crystals with a measured structure had an imaginary mode, and in 7 crystals whose lowest mode was at 20i to 73i cm⁻¹, VASP's lay within 9 cm⁻¹ of it."}, "notes": ["Its magnetic state has less symmetry than its space group, as has any distortion that comes with it, which can split modes, and where it makes two kinds of one named point, the softer is listed.", "The remaining notes are on the crystal's structure and ground state.", "r²SCAN can choose the wrong magnetic order, or give one to a crystal that really has none."], "caution": "Some of these results are doubtful; see the notes after them.", "values": {"conductivity_W_per_m_K": null}, "structure": {"cell": {"a": 5.609, "c": 10.882}, "sites": [["Mg", "12k", 0.4082, 0, 0.1155], ["Cr", "2a", 0, 0, 0.25], ["N", "4d", "1/3", "2/3", 0], ["N", "6g", 0.6886, 0, 0.25]], "relaxed_in": "r²SCAN", "starting_structure": "a guess, made by putting other elements into a known structure and scaling its cell"}, "ground_state": {"method": "r²SCAN", "program": "our DFT code", "energy_above_hull_meV_per_atom": 127, "magnetic_order": "antiferromagnetic"}, "notes_on_the_results": {"notes": ["No conductivity was calculated, since the Boltzmann equation needs every phonon to be real.", "There are imaginary modes at 5 of the 6 wavevectors that were calculated. The lowest calculated mode is 87i cm⁻¹ at M. It has 61% of its kinetic energy on Mg and 39% on N. N moves furthest. So the crystal would distort at 0 K, unless zero-point motion prevents it. Heat can make such a structure stable, which harmonic phonons can't show.", "The remaining notes are on the crystal's structure and ground state.", "A distortion to a lower symmetry shifts atoms by up to 0.07 Å, which is averaged out in the structure that is given.", "Without a U, the gap in r²SCAN of a compound with moments on an open d shell can be several times too narrow."]}, "run_times": {"this_property": ["Our DFT code, r²SCAN single point, 92 runs (spin-polarised): from 28 s (24 atoms, 128 k-points) to 6.6 min (48 atoms, 64 k-points) on 16 vCPUs, summing to 4.0 h.", "Our DFT code, PBEsol+U single point, 4 runs (24 atoms, spin-polarised): from 11 s (16 k-points, light settings) to 30 s (32 k-points) on 4 vCPUs (Intel Xeon), summing to 76 s.", "Our DFT code, PBEsol+U search for the lowest filling of the orbitals, 2 runs (24 atoms, 12 k-points, spin-polarised, light settings): 20 s to 2.2 min each on 4 vCPUs (Intel Xeon).", "Our DFT code, PBEsol+U relaxation, 2 runs (24 atoms, spin-polarised): 15 s (144 k-points, 2 steps) and 21 s (32 k-points, 8 steps) on 16 vCPUs (AMD EPYC).", "Our DFT code, PBEsol+U single point with band energies, 2 runs (24 atoms, 144 k-points, spin-polarised): 20 s (bands at 9 k-points) and 28 s (bands at 57 k-points) on 16 vCPUs (AMD EPYC).", "Our DFT code, PBEsol+U DFPT permittivity and Born charges with their ground state (24 atoms, 108 k-points, further k-points of its own for the field's response, spin-polarised): 2.8 min on 16 vCPUs (Intel Xeon).", "phonopy, phonon spectrum and thermal properties from given force constants (24 atoms): 7 s on 4 vCPUs (AMD EPYC).", "phonopy, phonon density of states from given force constants (24 atoms): 3 s on 4 vCPUs (AMD EPYC).", "Together these used 66 vCPU-hours."]}}